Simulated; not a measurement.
{"material": "R-3c Cr₂O₃(0001) on R-3m Bi₂Te₃(0001)", "family": "junctions of semiconductors and insulators", "design": {"substrate": "Bi2Te3", "film": "Cr2O3", "fit": 1}, "method": "One abrupt interface between two stoichiometric slabs in vacuum, at 0 K, with the film strained to the substrate. Indices are on the axes of each space group's standard setting. Each crystal was relaxed beforehand in r²SCAN+rVV10 in VASP. The learned potential PET-MAD ranked its faces and endings, and with D3 chose the arrangement, and but for magnetic metals and some other magnets set the film's thinning and inner displacements and each slab's far face, which DFT holds as they are. r²SCAN+rVV10 in our DFT code (PAW, 480 eV, dipole correction) relaxed up to 6 Å on each side of the interface, and the same atoms of each slab alone, for up to three pairs of endings. The values are those of the pair with the highest work of separation less the cost of its two cuts, which is the potential's less what the bare slabs gain in DFT. Band edges are those of the unstrained bulk crystals in HSE06, plus any spin–orbit shift, lined up by the atoms' potentials in each slab's middle, and followed to the interface along any field there. The spin–orbit shifts of Bi₂Te₃ are HSE06's own, on that build. They're how far the whole zone's edges move, against the mean potential, when the coupling is turned on.", "check_against_measurements": {"summary": "The valence offsets were compared with published measurements on 103 pairs, whatever face was measured, and the conduction offsets on 40, many of them derived from measured gaps. They were 0.91 and 0.93 eV off (root mean square). Half of the valence offsets were within 0.38 eV, but 19 missed by over 1 eV, and the worst by 3.9 eV. Sorted afterwards, those with a face that is said to be made neutral by a partly filled plane, or with a warning of a field, did no better than predicting no change, and those with a gap of over 6 eV were about 1.2 eV off. The work and the dipole are unchecked. About a fifth of the library was added after this comparison: most of its magnets, ordered alloys and semimetals, every crystal of over 24 atoms, and those with Pr, Nd or a noble gas.", "properties": {"valence offset": {"bar": "missed, with a mean error in a change of 0.92 eV, against a bar of 0.35 and 1.76 for predicting no change", "least_change_taken_as_resolved": "0.95 eV"}, "conduction offset": {"bar": "missed, with a mean error in a change of 0.70 eV, against a bar of 0.35 and 1.42 for predicting no change", "least_change_taken_as_resolved": "0.95 eV"}}}, "known_limit": "Our DFT code often warns that a k-mesh, which is shifted off Γ, lacks the crystal's symmetry. For 107 bulk crystals with that warning, the HSE06 gaps were within 0.1 eV of VASP's. Its effect on the slabs is untested.", "warnings": ["HSE06 can miss a magnet's gap by over 1 eV. It makes those of iron(III)'s and chromium(III)'s oxides too wide, and those of manganese(II)'s compounds too narrow.", "Nothing tests how far the two crystals would react in time, or whether this interface could be grown. Other faces, endings or oxygen contents can give very different values."], "caution": "Some of these results are doubtful; see the notes after them.", "substrate": {"formula": "Bi2Te3", "space_group": "R-3m", "lattice_lengths_A": [4.393, 4.393, 31.582], "face": "(0001)", "cells_in_the_ending": 1, "outer_planes_before_relaxing": "Te, Bi at 1.7 Å", "on_the_relaxed_bare_face": "each element's outermost atom lies at a depth of 0.0 Å for Te and 1.7 Å for Bi", "hse06_gap_eV": 0.08, "r2scan_rvv10_gap_without_spin_orbit_coupling_eV": 0.72, "spin_orbit_coupling_included": true, "bare_ionisation_energy_eV": 5.3, "bare_electron_affinity_eV": 5.21}, "film": {"formula": "Cr2O3", "space_group": "R-3c", "lattice_lengths_A": [4.943, 4.943, 13.626], "face": "(0001)", "cells_in_the_ending": 1, "outer_planes_before_relaxing": "Cr, O₃ at 0.9 Å, Cr at 1.9 Å, Cr at 2.3 Å", "on_the_relaxed_bare_face": "each element's outermost atom lies at a depth of 0.0 Å for Cr and 0.4 Å for O", "space_group_note": "The group is that without the spins. The cell was relaxed in a magnetic order of lower symmetry.", "note": "The lattice lengths are the unstrained crystal's, and the bare levels the strained film's.", "hse06_gap_eV": 4.53, "r2scan_rvv10_gap_without_spin_orbit_coupling_eV": 2.59, "spin_orbit_coupling_included": false, "bare_ionisation_energy_eV": 6.51, "bare_electron_affinity_eV": 1.98}, "fit": "3 cells of Cr₂O₃(0001) on 4 of Bi₂Te₃(0001), with [01-10] along [1-210], in 66.9 Å² and 180 atoms; the film is strained by +2.6% and +2.6% in the plane and −1.7% along its normal", "values": {"valence_offset_eV": -1.23, "conduction_offset_eV": 3.22, "work_of_separation_J_per_m2": 0.42, "shortest_distance_across_A": 2.8, "interface_dipole_eV": -0.02, "alignment": "straddling (type I), with the lower conduction edge in Bi₂Te₃ and the higher valence edge in Bi₂Te₃"}, "standard_errors": {}, "definitions": {"valence_offset_eV": "The film's valence edge less the substrate's.", "conduction_offset_eV": "The film's conduction edge less the substrate's.", "work_of_separation_J_per_m2": "The energy to part the interface into two relaxed slabs, with the film still strained.", "shortest_distance_across_A": "The shortest distance between an atom of the substrate and one of the film.", "interface_dipole_eV": "How far joining raises the film's levels against the substrate's, from where a common vacuum level puts them."}, "search": ["the learned potential PET-MAD, with D3's dispersion, relaxed 32 placings, and has a work of separation of 0.37 J/m² for this one", "Bi₂Te₃ ends, before relaxing and in one cell of its face, in Te, Bi at 1.7 Å", "Cr₂O₃ ends, before relaxing and in one cell of its face, in Cr, O₃ at 0.9 Å, Cr at 1.9 Å, Cr at 2.3 Å", "the potential has no spin, and was given Ga in place of Cr"], "other_endings": [], "bonding": "shortest distance across 2.80 Å (Cr–Te, the film's atom first); contacts within 1.17 times their covalent radii and 0.7 Å of both atoms' shortest: Cr–Te 1.5 per nm² at 2.80 Å", "magnetism": ["bulk Cr₂O₃ is antiferromagnetic, with 2.8 µB on Cr, which came lowest from 10 collinear starts in VASP's r²SCAN before it was relaxed, by 23 meV for each magnetic atom; longer and non-collinear orders weren't tried, and the real crystal's may differ", "in our DFT code's spheres, which differ from VASP's, its magnetic atoms nearest the interface have 2.0 to 2.1 µB on Cr, against 2.2 µB on Cr at the bare face; inside the slab they have 2.4 µB on Cr", "Cr₂O₃'s cells are counted as magnetic ones, and its slab's moments needn't cancel", "with spins started as in the bulk, the joined cell has 0.0 µB, and its parts 0.0"], "moments_of_the_structures_atoms_bohr_magnetons": [-0.0, -0.0, -0.0, -0.0, 0.0, -0.0, -0.0, -0.0, -0.0, 0.0, -0.01, -0.01, -0.01, -0.03, 0.01, -0.0, -0.0, -0.0, -0.0, 0.0, -0.0, -0.0, -0.0, -0.0, 0.0, -0.01, -0.0, -0.01, -0.03, 0.02, -0.0, -0.0, -0.0, -0.0, 0.0, -0.0, -0.0, -0.0, -0.0, 0.0, -0.01, -0.01, -0.01, -0.04, 0.01, -0.0, -0.0, -0.0, -0.0, 0.0, -0.0, -0.0, -0.0, -0.0, 0.0, -0.01, -0.01, -0.01, -0.04, 0.01, 2.11, -0.05, -0.05, -0.05, -2.27, 2.41, 0.0, 0.0, 0.0, -2.34, 2.35, 0.0, 0.0, 0.0, -2.38, 2.41, 0.0, 0.0, 0.0, -2.39, 2.39, -0.0, -0.0, -0.0, -2.39, 2.39, 0.0, 0.0, 0.0, -2.36, 2.39, 0.0, 0.0, 0.0, -2.4, 2.29, 0.02, 0.02, 0.03, -2.12, 2.11, -0.05, -0.05, -0.05, -2.27, 2.41, 0.0, 0.0, 0.0, -2.34, 2.35, 0.0, 0.0, 0.0, -2.38, 2.41, 0.0, 0.0, 0.0, -2.39, 2.39, -0.0, -0.0, -0.0, -2.39, 2.39, 0.0, 0.0, 0.0, -2.36, 2.39, 0.0, 0.0, 0.0, -2.4, 2.29, 0.02, 0.03, 0.02, -2.05, 2.11, -0.05, -0.05, -0.05, -2.27, 2.41, 0.0, 0.0, 0.0, -2.34, 2.35, 0.0, 0.0, 0.0, -2.38, 2.41, 0.0, 0.0, 0.0, -2.39, 2.39, -0.0, -0.0, -0.0, -2.39, 2.39, 0.0, 0.0, 0.0, -2.36, 2.38, 0.0, 0.0, 0.0, -2.4, 2.29, 0.03, 0.02, 0.02, -2.13], "structure": {"cell_A": [[8.786, 0.0, 0.0], [-4.393, 7.609, 0.0], [0.0, 0.0, 60.48]], "symbols": "Te Bi Te Bi Te Te Bi Te Bi Te Te Bi Te Bi Te Te Bi Te Bi Te Te Bi Te Bi Te Te Bi Te Bi Te Te Bi Te Bi Te Te Bi Te Bi Te Te Bi Te Bi Te Te Bi Te Bi Te Te Bi Te Bi Te Te Bi Te Bi Te Cr O O O Cr Cr O O O Cr Cr O O O Cr Cr O O O Cr Cr O O O Cr Cr O O O Cr Cr O O O Cr Cr O O O Cr Cr O O O Cr Cr O O O Cr Cr O O O Cr Cr O O O Cr Cr O O O Cr Cr O O O Cr Cr O O O Cr Cr O O O Cr Cr O O O Cr Cr O O O Cr Cr O O O Cr Cr O O O Cr Cr O O O Cr Cr O O O Cr Cr O O O Cr Cr O O O Cr", "substrate_atoms": 60, "positions_from_the_learned_potential_A": [[0.01, 0.0, 6.58], [2.2, 1.27, 8.28], [0.0, 2.54, 10.35], [0.0, 0.0, 12.38], [2.2, 1.27, 14.1], [0.0, 2.54, 17.11], [2.2, 3.8, 18.83], [2.2, 1.27, 20.87], [0.0, 2.54, 22.91], [2.2, 3.8, 24.63], [2.2, 1.27, 27.64], [-0.0, 2.54, 29.36], [8.78, 0.0, 31.4], [2.18, 1.33, 33.45], [0.02, 2.55, 35.17], [-2.19, 3.81, 6.58], [0.01, 5.08, 8.28], [-2.19, 6.34, 10.35], [-2.2, 3.8, 12.38], [-0.0, 5.07, 14.1], [-2.2, 6.34, 17.11], [-0.0, 7.61, 18.83], [-0.0, 5.07, 20.87], [-2.2, 6.34, 22.91], [-0.0, 7.61, 24.63], [0.0, 5.07, 27.64], [-2.2, 6.34, 29.36], [6.59, 3.79, 31.4], [0.06, 5.04, 33.46], [-2.2, 6.34, 35.06], [4.4, 0.0, 6.58], [6.6, 1.27, 8.28], [4.4, 2.54, 10.35], [4.39, 0.0, 12.38], [6.59, 1.27, 14.1], [4.39, 2.54, 17.11], [6.59, 3.8, 18.83], [6.59, 1.27, 20.87], [4.39, 2.54, 22.91], [6.59, 3.8, 24.63], [6.59, 1.27, 27.64], [4.39, 2.54, 29.36], [4.4, 0.0, 31.4], [6.58, 1.28, 33.45], [4.35, 2.53, 35.18], [2.2, 3.81, 6.58], [4.4, 5.08, 8.28], [2.2, 6.34, 10.35], [2.2, 3.8, 12.38], [4.39, 5.07, 14.1], [2.2, 6.34, 17.11], [4.39, 7.61, 18.83], [4.39, 5.07, 20.87], [2.2, 6.34, 22.91], [4.39, 7.61, 24.63], [4.39, 5.07, 27.64], [2.2, 6.34, 29.36], [2.19, 3.81, 31.38], [4.32, 5.02, 33.47], [2.2, 6.32, 35.18], [6.63, 1.36, 53.9], [5.12, 0.41, 53.8], [2.18, 0.6, 53.8], [8.21, 0.52, 53.8], [3.7, 1.36, 52.95], [0.77, 6.43, 52.58], [-0.69, 7.4, 51.6], [2.35, 2.14, 51.6], [5.06, 2.14, 51.6], [6.63, 1.36, 50.78], [3.7, 1.36, 50.17], [6.63, 2.91, 49.37], [7.98, 0.58, 49.37], [5.29, 0.58, 49.37], [0.77, 6.43, 48.45], [6.63, 1.36, 48.05], [5.17, 2.34, 47.13], [-0.57, 7.21, 47.13], [2.12, 7.21, 47.13], [3.7, 1.36, 46.22], [0.77, 6.43, 45.82], [3.7, 2.91, 44.9], [5.05, 0.58, 44.9], [2.36, 0.58, 44.9], [6.63, 1.36, 43.98], [3.7, 1.36, 43.58], [2.24, 7.41, 42.67], [5.28, 2.13, 42.67], [-0.81, 2.13, 42.67], [0.77, 6.43, 41.87], [6.63, 1.36, 41.28], [5.17, 0.39, 40.42], [2.12, 0.59, 40.44], [8.19, 0.57, 40.43], [3.69, 1.35, 39.45], [0.75, 6.42, 39.09], [-0.65, 7.37, 38.23], [2.29, 2.1, 38.2], [5.06, 2.2, 38.24], [6.63, 1.35, 38.23], [-2.15, 6.43, 53.9], [5.12, 5.49, 53.8], [2.18, 5.68, 53.8], [-0.58, 5.59, 53.8], [3.7, 6.43, 52.95], [5.17, 3.89, 52.58], [3.7, 4.86, 51.6], [2.35, 7.21, 51.6], [-3.73, 7.21, 51.6], [-2.16, 6.43, 50.78], [3.7, 6.43, 50.17], [2.24, 0.37, 49.37], [-0.81, 5.65, 49.37], [5.29, 5.65, 49.37], [5.17, 3.89, 48.45], [-2.16, 6.43, 48.05], [-3.62, 7.41, 47.13], [3.82, 4.67, 47.13], [-2.27, 4.67, 47.13], [3.7, 6.43, 46.22], [5.17, 3.89, 45.82], [8.09, 0.37, 44.9], [5.05, 5.65, 44.9], [2.36, 5.65, 44.9], [-2.15, 6.43, 43.98], [3.7, 6.43, 43.58], [-2.15, 4.88, 42.67], [-3.5, 7.21, 42.67], [-0.81, 7.21, 42.67], [5.16, 3.9, 41.87], [-2.16, 6.43, 41.24], [5.16, 5.45, 40.44], [2.13, 5.64, 40.42], [-0.57, 5.65, 40.44], [3.71, 6.42, 39.46], [5.17, 3.91, 39.1], [3.76, 4.84, 38.2], [2.29, 7.18, 38.24], [-3.73, 7.26, 38.24], [-2.16, 6.43, 37.9], [2.24, 3.89, 53.9], [0.73, 2.95, 53.8], [6.57, 3.14, 53.8], [3.81, 3.06, 53.8], [-0.69, 3.89, 52.95], [0.77, 1.36, 52.58], [-0.69, 2.33, 51.6], [-2.05, 4.67, 51.6], [0.67, 4.68, 51.6], [2.24, 3.89, 50.78], [-0.69, 3.89, 50.17], [2.24, 5.45, 49.37], [3.58, 3.12, 49.37], [0.89, 3.12, 49.37], [0.77, 1.36, 48.45], [2.24, 3.89, 48.05], [0.77, 4.88, 47.13], [-0.57, 2.13, 47.13], [2.12, 2.13, 47.13], [-0.69, 3.89, 46.22], [0.77, 1.36, 45.82], [-0.69, 5.45, 44.9], [0.66, 3.12, 44.9], [6.75, 3.12, 44.9], [2.24, 3.89, 43.98], [-0.69, 3.89, 43.58], [2.24, 2.34, 42.67], [0.89, 4.67, 42.67], [3.58, 4.67, 42.67], [0.78, 1.36, 41.87], [2.24, 3.89, 41.26], [0.78, 2.93, 40.42], [6.53, 3.1, 40.43], [3.8, 3.11, 40.42], [-0.69, 3.9, 39.46], [0.78, 1.34, 39.09], [-0.64, 2.3, 38.25], [-2.09, 4.65, 38.24], [0.66, 4.73, 38.2], [2.24, 3.89, 38.15]], "relaxed_positions_A": [[0.01, 0.0, 6.58], [2.2, 1.27, 8.28], [0.0, 2.54, 10.35], [0.0, 0.0, 12.38], [2.2, 1.27, 14.1], [0.0, 2.54, 17.11], [2.2, 3.8, 18.83], [2.2, 1.27, 20.87], [0.0, 2.54, 22.91], [2.2, 3.8, 24.63], [2.2, 1.27, 27.64], [0.0, 2.54, 29.36], [8.76, 0.01, 31.4], [2.18, 1.31, 33.42], [0.02, 2.55, 35.17], [-2.19, 3.81, 6.58], [0.01, 5.08, 8.28], [-2.19, 6.34, 10.35], [-2.2, 3.8, 12.38], [0.0, 5.07, 14.1], [-2.2, 6.34, 17.11], [0.0, 7.61, 18.83], [0.0, 5.07, 20.87], [-2.2, 6.34, 22.91], [0.0, 7.61, 24.63], [0.0, 5.07, 27.64], [-2.2, 6.34, 29.36], [6.58, 3.78, 31.41], [0.04, 5.05, 33.42], [-2.21, 6.34, 35.07], [4.4, 0.0, 6.58], [6.6, 1.27, 8.28], [4.4, 2.54, 10.35], [4.39, 0.0, 12.38], [6.59, 1.27, 14.1], [4.39, 2.54, 17.11], [6.59, 3.8, 18.83], [6.59, 1.27, 20.87], [4.39, 2.54, 22.91], [6.59, 3.8, 24.63], [6.59, 1.27, 27.64], [4.39, 2.54, 29.36], [4.4, 0.01, 31.4], [6.59, 1.27, 33.43], [4.35, 2.55, 35.18], [2.2, 3.81, 6.58], [4.4, 5.08, 8.28], [2.2, 6.34, 10.35], [2.2, 3.8, 12.38], [4.39, 5.07, 14.1], [2.2, 6.34, 17.11], [4.39, 7.61, 18.83], [4.39, 5.07, 20.87], [2.2, 6.34, 22.91], [4.39, 7.61, 24.63], [4.39, 5.07, 27.64], [2.2, 6.34, 29.36], [2.19, 3.8, 31.38], [4.34, 5.03, 33.42], [2.19, 6.29, 35.18], [6.63, 1.36, 53.91], [5.12, 0.41, 53.81], [2.18, 0.6, 53.81], [8.21, 0.52, 53.81], [3.71, 1.36, 52.96], [0.78, 6.43, 52.59], [-0.69, 7.4, 51.61], [2.35, 2.14, 51.61], [5.06, 2.14, 51.61], [6.63, 1.36, 50.78], [3.7, 1.36, 50.18], [6.63, 2.91, 49.38], [7.98, 0.58, 49.38], [5.29, 0.58, 49.38], [0.78, 6.43, 48.46], [6.63, 1.36, 48.06], [5.17, 2.34, 47.14], [-0.57, 7.21, 47.14], [2.12, 7.21, 47.14], [3.7, 1.36, 46.23], [0.77, 6.43, 45.83], [3.7, 2.91, 44.91], [5.05, 0.58, 44.91], [2.36, 0.58, 44.91], [6.63, 1.36, 43.99], [3.7, 1.36, 43.59], [2.24, 7.41, 42.67], [5.28, 2.13, 42.67], [-0.81, 2.14, 42.68], [0.78, 6.43, 41.78], [6.63, 1.36, 41.38], [5.15, 0.39, 40.47], [2.14, 0.59, 40.47], [8.22, 0.56, 40.48], [3.7, 1.36, 39.47], [0.77, 6.43, 39.23], [-0.67, 7.36, 38.29], [2.3, 2.16, 38.28], [5.09, 2.18, 38.3], [6.63, 1.36, 37.88], [-2.15, 6.43, 53.91], [5.12, 5.49, 53.81], [2.18, 5.68, 53.81], [-0.58, 5.59, 53.81], [3.71, 6.43, 52.96], [5.17, 3.89, 52.59], [3.7, 4.87, 51.61], [2.35, 7.21, 51.61], [-3.73, 7.22, 51.61], [-2.15, 6.43, 50.78], [3.7, 6.43, 50.18], [2.24, 0.38, 49.38], [-0.81, 5.66, 49.38], [5.29, 5.65, 49.38], [5.17, 3.9, 48.46], [-2.15, 6.43, 48.06], [-3.62, 7.41, 47.14], [3.82, 4.67, 47.14], [-2.27, 4.67, 47.14], [3.7, 6.43, 46.23], [5.17, 3.89, 45.83], [8.1, 0.38, 44.91], [5.05, 5.66, 44.91], [2.36, 5.65, 44.91], [-2.15, 6.43, 43.99], [3.7, 6.43, 43.59], [-2.15, 4.88, 42.67], [-3.5, 7.21, 42.67], [-0.81, 7.21, 42.68], [5.17, 3.89, 41.78], [-2.15, 6.43, 41.38], [5.15, 5.46, 40.47], [2.14, 5.66, 40.47], [-0.57, 5.64, 40.47], [3.7, 6.43, 39.46], [5.16, 3.9, 39.23], [3.72, 4.81, 38.27], [2.3, 7.22, 38.3], [-3.7, 7.26, 38.29], [-2.15, 6.43, 37.87], [2.24, 3.9, 53.91], [0.73, 2.95, 53.81], [6.57, 3.14, 53.81], [3.81, 3.06, 53.81], [-0.69, 3.89, 52.96], [0.78, 1.36, 52.59], [-0.69, 2.33, 51.61], [-2.05, 4.68, 51.61], [0.67, 4.68, 51.61], [2.24, 3.89, 50.78], [-0.69, 3.89, 50.18], [2.24, 5.45, 49.38], [3.59, 3.12, 49.38], [0.89, 3.12, 49.38], [0.78, 1.36, 48.46], [2.24, 3.89, 48.06], [0.78, 4.88, 47.14], [-0.57, 2.13, 47.14], [2.12, 2.14, 47.14], [-0.69, 3.89, 46.23], [0.77, 1.36, 45.83], [-0.69, 5.45, 44.91], [0.66, 3.12, 44.91], [6.75, 3.12, 44.91], [2.24, 3.9, 43.99], [-0.69, 3.89, 43.59], [2.24, 2.34, 42.67], [0.89, 4.67, 42.67], [3.58, 4.67, 42.68], [0.77, 1.36, 41.78], [2.24, 3.9, 41.38], [0.76, 2.92, 40.48], [6.53, 3.13, 40.48], [3.82, 3.1, 40.48], [-0.68, 3.9, 39.47], [0.78, 1.36, 39.23], [-0.67, 2.29, 38.31], [-2.09, 4.68, 38.29], [0.7, 4.71, 38.28], [2.24, 3.9, 37.77]], "largest_force_eV_per_A": 0.068}, "notes_on_the_results": {"warnings": ["Spin–orbit coupling may close or invert Bi₂Te₃'s gap, so its edges may be out by a few tenths of an eV.", "Alone, the slab of Cr₂O₃ has states deep in its gap, as a face that isn't fully reconstructed does. Its bare levels, the dipole and the work may therefore be far from a real surface's, and so may the line-up where the crystals hardly bond.", "The comparison with measurements had no search of the whole zone, and took every spin–orbit shift from r²SCAN, so it doesn't test how the edges of Bi₂Te₃ are found here."]}, "run_times": ["structure search with the learned potential PET-MAD and D3 (180 atoms): 473 s on 16 vCPUs (AMD EPYC).", "r²SCAN+rVV10 potentials and edges of a bulk crystal in our DFT code, 2 runs (5 to 10 atoms): 7 to 21 s each on 16 vCPUs (AMD EPYC).", "HSE06 band edges of a bulk crystal in our DFT code, 2 runs (5 to 10 atoms): 10 to 43 s each on 16 vCPUs (AMD EPYC, Intel Xeon).", "r²SCAN+rVV10 relaxation of a slab in our DFT code, 3 runs (60 to 180 atoms): 41 to 3,931 s each on 16 vCPUs (Intel Xeon).", "r²SCAN+rVV10 single point of a slab in our DFT code (180 atoms): 627 s on 60 vCPUs (Intel Xeon).", "r²SCAN+rVV10 single point of a slab in our DFT code, 2 runs (60 to 120 atoms): 53 to 338 s each on 16 vCPUs (AMD EPYC, Intel Xeon).", "HSE06 band edges of Bi₂Te₃, at listed points and over the zone, in our DFT code (5 atoms): 14 s on 16 vCPUs (AMD EPYC).", "HSE06 band edges of Bi₂Te₃ over the zone, without and with spin–orbit coupling, each started from r²SCAN, in our DFT code (5 atoms): 174 s on 16 vCPUs (Intel Xeon).", "HSE06 band edges of Cr₂O₃, at listed points and over the zone, in our DFT code (10 atoms): 28 s on 16 vCPUs (AMD EPYC)."]}